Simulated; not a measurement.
{"formula": "Mg5Ga3", "space_group": "I4/mcm", "property": "orbital make-up of the electronic states", "method": {"name": "r²SCAN, with Löwdin's projections of the states", "program": "our DFT code", "known_error": "In our tests on 61 crystals, our DFT code and VASP agreed within 0.05 eV on a centre and 1 point on a share nine times in ten, but another choice of orbitals often changes a share by 10 to 60% of itself, and typically moves a centre by 0.1 eV, or by 0.3 for an early metal's d and 0.7 for a metal's p."}, "notes": ["Our DFT code projects the states on free atoms' orbitals, made orthogonal by Löwdin's method, and our own script averages over energy, so counts and shares are approximate.", "A shell's centre is the mean energy of the middle 80% of its filled states, over all its element's atoms, and its marks are the means around their 10% and 90% points. Its count includes its share of the bonds, so a formally empty shell has one too.", "Energies are from the Fermi level, and states are counted down to −17 eV. A shell may have gaps between its marks, so its centre is a mean and needn't be a level. Weight in a distant band can pull a mark far out, and the centre too.", "Densities of states are of both spins, and are converged to about 5%, except beside narrow peaks and in dips. Those at the Fermi level are averaged over about 0.1 eV, so beside a steep edge they take in its tail.", "The rest of the states lies in shells that aren't named, such as most elements' outer s, or in no orbital, as between the atoms. Most metals' empty p shells aren't projected on, so their neighbours' counts and shares take in part of that weight."], "values": {"filled_shells": {"Ga 4s": {"electrons_per_atom": 1.6, "centre_eV": -6.25, "lower_mark_eV": -8.9, "upper_mark_eV": -1.9}, "Ga 4p": {"electrons_per_atom": 3.3, "centre_eV": -2.56, "lower_mark_eV": -5.8, "upper_mark_eV": -0.5}}, "states_at_the_fermi_level_per_eV_per_atom": 0.33, "mean_states_per_eV_per_atom_in_ranges_from_the_fermi_level": {"−1.5 to 0 eV": 0.37, "−0.3 to 0 eV": 0.36, "0 to 0.3 eV": 0.34, "0 to 1.5 eV": 0.36}, "shares_at_the_fermi_level_percent": {"Ga 4p": 66, "Ga 4s": 7, "the rest": 26}, "states_at_the_fermi_level_per_eV_per_atom_of_its_element": {"Ga 4s": 0.065, "Ga 4p": 0.58}}, "structure": {"cell": {"a": 6.972, "c": 13.219}, "sites": [["Mg", "4c", 0, 0, 0], ["Mg", "16l", 0.1684, 0.6684, 0.1505], ["Ga", "4a", 0, 0, 0.25], ["Ga", "8h", 0.3722, 0.8722, 0]], "relaxed_in": "r²SCAN", "starting_structure": "a guess, made by putting other elements into another crystal's structure, and relaxing or resizing it with learned potentials"}, "ground_state": {"method": "r²SCAN", "program": "our DFT code", "energy_above_hull_meV_per_atom": 29, "magnetic_order": "none"}, "notes_on_the_results": {"notes": ["Within 1.5 eV of the Fermi level the density of states, per eV and atom and averaged over about 0.1 eV, is highest (0.44) at −0.80 eV. Within 1.5 eV of the Fermi level it is lowest (0.31) at −1.25 eV."]}, "run_times": {"this_property": ["Our DFT code, r²SCAN single point with density of states (16 atoms, 6×6×6 k-mesh, 11×11×11 k-mesh for the density of states): 42 s on 16 vCPUs (Intel Xeon)."]}}